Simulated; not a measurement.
{"series": "Reactions of Mo(CH2CHCH2)Cp(CO)2 in the gas: exchange at Mo–CH2CHCH2", "what_changes": "the other molecule", "about": "These values are gathered from the members' own records, and the series may have further members that aren't given here. A pair of members is compared in the methods that have both. The methods disagree on it if two put it in opposite orders, each by more than any stated margin, and it's otherwise too close to tell if one is within that margin. Signs are counted likewise. A percentage is null where the mean size is within the margin. Agreement between methods doesn't show that they're right.", "quantities": [{"quantity": "the reaction's enthalpy at 298 K, in kJ/mol", "methods_and_checks": ["Single points in def2-TZVPD in PySCF, on ωB97X-D3(BJ) structures (or in a few cases ωB97X-V's) that the learned potential OrbMol-v2 proposed, with harmonic thermal terms. Each is one reaction of free molecules in the gas, which was listed by rule, and the pair may react faster in another way. Against measurements on small molecules, ωB97M-V missed three of our five marks. Its reaction enthalpies are off by 7 kJ/mol on average (8%) in 27 cases with no transition metal, which passed, and by 20 (24%) in 14 with one, which missed. Its 16 rates of abstraction are off threefold on average, which passed. Its 12 other rates are off twentyfold, and their changes between like cases by 106%, which missed. The worst are its only two of transition metals: Ti(NMe2)4 with NH3 is ten million times too slow, for no known reason, and Fe(CO)4 with H2, which changes spin, 20,000 times too fast. Its 20 activation energies are off by 7 kJ/mol (42%), which missed. In that order CCSD(T), which lacks that Ti case, is off by 6%, 16%, elevenfold, eightfold and 21%. Four more cases have no calculated rate. Nearly all the rates are of silanes and germanes, and none is of Mo, W, Ru, Rh or Ir, nor of an exchange between centres, a silylation, an addition to an oxo or a transfer of O."], "members": [{"member": "Mo(CH2CHCH2)Cp(CO)2 + (CH3)2NNH2 → Mo(CH3N(CH3)NH)Cp(CO)2 + CH3CHCH2 (Cp is cyclopentadienyl, C5H5)", "ωB97M-V": 2.7, "PW6B95-D3(BJ)": 0.7, "PBE0-D3(BJ)": 8.1, "r²SCAN-D4": -6.9}, {"member": "Mo(CH2CHCH2)Cp(CO)2 + (CH3)3CNH2 → Mo((CH3)3CNH)Cp(CO)2 + CH3CHCH2 (Cp is cyclopentadienyl, C5H5)", "ωB97M-V": 45.3, "PW6B95-D3(BJ)": 45.5, "PBE0-D3(BJ)": 51.9, "r²SCAN-D4": 37.4}, {"member": "Mo(CH2CHCH2)Cp(CO)2 + Al(C2H5)3 → Mo(C2H5)Cp(CO)2 + Al(CH2CHCH2)(C2H5)2 (Cp is cyclopentadienyl, C5H5)", "ωB97M-V": 83.6, "PW6B95-D3(BJ)": 78.9, "PBE0-D3(BJ)": 84.3, "r²SCAN-D4": 79.4}, {"member": "Mo(CH2CHCH2)Cp(CO)2 + Al(CH3)2Cl → MoCpCl(CO)2 + Al(CH2CHCH2)(CH3)2 (Cp is cyclopentadienyl, C5H5)", "note": "Its own record has doubts.", "ωB97M-V": 171.7, "PW6B95-D3(BJ)": 173.2, "PBE0-D3(BJ)": 178.8, "r²SCAN-D4": 171.3}, {"member": "Mo(CH2CHCH2)Cp(CO)2 + Al(CH3)3 → Mo(CH3)Cp(CO)2 + Al(CH2CHCH2)(CH3)2 (Cp is cyclopentadienyl, C5H5)", "ωB97M-V": 151.2, "PW6B95-D3(BJ)": 152.6, "PBE0-D3(BJ)": 158.2, "r²SCAN-D4": 150.8}, {"member": "Mo(CH2CHCH2)Cp(CO)2 + Al(N(CH3)2)3 → Mo(N(CH3)2)Cp(CO)2 + Al(CH2CHCH2)(N(CH3)2)2 (Cp is cyclopentadienyl, C5H5)", "ωB97M-V": 122.0, "PW6B95-D3(BJ)": 122.0, "PBE0-D3(BJ)": 122.0, "r²SCAN-D4": 110.9}, {"member": "Mo(CH2CHCH2)Cp(CO)2 + AlCl3 → MoCpCl(CO)2 + Al(CH2CHCH2)Cl2 (Cp is cyclopentadienyl, C5H5)", "ωB97M-V": 148.9, "PW6B95-D3(BJ)": 152.1, "PBE0-D3(BJ)": 156.6, "r²SCAN-D4": 152.3}, {"member": "Mo(CH2CHCH2)Cp(CO)2 + AlH(CH3)2 → MoHCp(CO)2 + Al(CH2CHCH2)(CH3)2 (Cp is cyclopentadienyl, C5H5)", "ωB97M-V": 127.1, "PW6B95-D3(BJ)": 128.2, "PBE0-D3(BJ)": 131.7, "r²SCAN-D4": 127.6}, {"member": "Mo(CH2CHCH2)Cp(CO)2 + AlH3 → MoHCp(CO)2 + AlH2(CH2CHCH2) (Cp is cyclopentadienyl, C5H5)", "note": "Its own record has doubts.", "ωB97M-V": 120.6, "PW6B95-D3(BJ)": 119.1, "PBE0-D3(BJ)": 122.7, "r²SCAN-D4": 117.5}, {"member": "Mo(CH2CHCH2)Cp(CO)2 + AlI3 → MoCpI(CO)2 + Al(CH2CHCH2)I2 (Cp is cyclopentadienyl, C5H5)", "ωB97M-V": 117.0, "PW6B95-D3(BJ)": 120.8, "PBE0-D3(BJ)": 125.9, "r²SCAN-D4": 123.7}, {"member": "Mo(CH2CHCH2)Cp(CO)2 + BCl3 → MoCpCl(CO)2 + BCl2CH2CHCH2 (Cp is cyclopentadienyl, C5H5)", "ωB97M-V": 73.2, "PW6B95-D3(BJ)": 81.8, "PBE0-D3(BJ)": 86.3, "r²SCAN-D4": 82.0}, {"member": "Mo(CH2CHCH2)Cp(CO)2 + BH3 → MoHCp(CO)2 + BH2CH2CHCH2 (Cp is cyclopentadienyl, C5H5)", "ωB97M-V": 124.1, "PW6B95-D3(BJ)": 124.3, "PBE0-D3(BJ)": 126.0, "r²SCAN-D4": 126.1}, {"member": "Mo(CH2CHCH2)Cp(CO)2 + CH3CH(CH3)OH → Mo(CH3CH(CH3)O)Cp(CO)2 + CH3CHCH2 (Cp is cyclopentadienyl, C5H5)", "ωB97M-V": 45.2, "PW6B95-D3(BJ)": 47.4, "PBE0-D3(BJ)": 55.3, "r²SCAN-D4": 33.9}, {"member": "Mo(CH2CHCH2)Cp(CO)2 + CH3OH → Mo(CH3O)Cp(CO)2 + CH3CHCH2 (Cp is cyclopentadienyl, C5H5)", "note": "Its own record has doubts.", "ωB97M-V": 49.5, "PW6B95-D3(BJ)": 51.3, "PBE0-D3(BJ)": 59.6, "r²SCAN-D4": 37.6}, {"member": "Mo(CH2CHCH2)Cp(CO)2 + GeH4 → MoHCp(CO)2 + GeH3CH2CHCH2 (Cp is cyclopentadienyl, C5H5)", "ωB97M-V": 156.5, "PW6B95-D3(BJ)": 162.2, "PBE0-D3(BJ)": 164.1, "r²SCAN-D4": 166.3}, {"member": "Mo(CH2CHCH2)Cp(CO)2 + H2O2 → Mo(OOH)Cp(CO)2 + CH3CHCH2 (Cp is cyclopentadienyl, C5H5)", "note": "Its own record has doubts.", "ωB97M-V": 25.0, "PW6B95-D3(BJ)": 26.9, "PBE0-D3(BJ)": 39.5, "r²SCAN-D4": 15.0}, {"member": "Mo(CH2CHCH2)Cp(CO)2 + HBr → MoCpBr(CO)2 + CH3CHCH2 (Cp is cyclopentadienyl, C5H5)", "ωB97M-V": 0.5, "PW6B95-D3(BJ)": 2.3, "PBE0-D3(BJ)": 10.8, "r²SCAN-D4": 6.0}, {"member": "Mo(CH2CHCH2)Cp(CO)2 + HCOOH → Mo(HCOO)Cp(CO)2 + CH3CHCH2 (Cp is cyclopentadienyl, C5H5)", "note": "Its own record has doubts.", "ωB97M-V": -15.1, "PW6B95-D3(BJ)": -8.0, "PBE0-D3(BJ)": 7.3, "r²SCAN-D4": -10.3}, {"member": "Mo(CH2CHCH2)Cp(CO)2 + HCl → MoCpCl(CO)2 + CH3CHCH2 (Cp is cyclopentadienyl, C5H5)", "ωB97M-V": 14.5, "PW6B95-D3(BJ)": 17.5, "PBE0-D3(BJ)": 26.5, "r²SCAN-D4": 18.1}, {"member": "Mo(CH2CHCH2)Cp(CO)2 + HI → MoCpI(CO)2 + CH3CHCH2 (Cp is cyclopentadienyl, C5H5)", "note": "Its own record has doubts.", "ωB97M-V": -5.2, "PW6B95-D3(BJ)": -6.5, "PBE0-D3(BJ)": 1.3, "r²SCAN-D4": 0.1}, {"member": "Mo(CH2CHCH2)Cp(CO)2 + HN(CH3)2 → Mo(N(CH3)2)Cp(CO)2 + CH3CHCH2 (Cp is cyclopentadienyl, C5H5)", "ωB97M-V": 43.6, "PW6B95-D3(BJ)": 42.8, "PBE0-D3(BJ)": 49.2, "r²SCAN-D4": 32.9}, {"member": "Mo(CH2CHCH2)Cp(CO)2 + N2H4 → Mo(NH2NH)Cp(CO)2 + CH3CHCH2 (Cp is cyclopentadienyl, C5H5)", "ωB97M-V": 13.4, "PW6B95-D3(BJ)": 11.0, "PBE0-D3(BJ)": 17.1, "r²SCAN-D4": 1.6}, {"member": "Mo(CH2CHCH2)Cp(CO)2 + Si2Cl6 → Mo(SiCl3)Cp(CO)2 + SiCl3CH2CHCH2 (Cp is cyclopentadienyl, C5H5)", "note": "Its own record has doubts.", "ωB97M-V": -2.4, "PW6B95-D3(BJ)": 6.9, "PBE0-D3(BJ)": 15.7, "r²SCAN-D4": 19.9}, {"member": "Mo(CH2CHCH2)Cp(CO)2 + Si2H6 → Mo(SiH3)Cp(CO)2 + SiH3CH2CHCH2 (Cp is cyclopentadienyl, C5H5)", "note": "Its own record has doubts.", "ωB97M-V": 35.8, "PW6B95-D3(BJ)": 43.8, "PBE0-D3(BJ)": 48.7, "r²SCAN-D4": 52.4}, {"member": "Mo(CH2CHCH2)Cp(CO)2 + Si2H6 → MoHCp(CO)2 + CH2CHCH2SiH2SiH3 (Cp is cyclopentadienyl, C5H5)", "ωB97M-V": 143.9, "PW6B95-D3(BJ)": 150.4, "PBE0-D3(BJ)": 151.6, "r²SCAN-D4": 154.1}, {"member": "Mo(CH2CHCH2)Cp(CO)2 + SiCl4 → MoCpCl(CO)2 + SiCl3CH2CHCH2 (Cp is cyclopentadienyl, C5H5)", "note": "Its own record has doubts.", "ωB97M-V": 82.7, "PW6B95-D3(BJ)": 89.6, "PBE0-D3(BJ)": 92.7, "r²SCAN-D4": 89.4}, {"member": "Mo(CH2CHCH2)Cp(CO)2 + SiH(CH3)3 → MoHCp(CO)2 + Si(CH2CHCH2)(CH3)3 (Cp is cyclopentadienyl, C5H5)", "ωB97M-V": 134.8, "PW6B95-D3(BJ)": 143.3, "PBE0-D3(BJ)": 143.6, "r²SCAN-D4": 144.8}, {"member": "Mo(CH2CHCH2)Cp(CO)2 + SiH2Cl2 → Mo(SiHCl2)Cp(CO)2 + CH3CHCH2 (Cp is cyclopentadienyl, C5H5)", "note": "Its own record has doubts.", "ωB97M-V": -0.1, "PW6B95-D3(BJ)": -0.8, "PBE0-D3(BJ)": 0.0, "r²SCAN-D4": 7.9}, {"member": "Mo(CH2CHCH2)Cp(CO)2 + SiH2Cl2 → MoCpCl(CO)2 + SiH2ClCH2CHCH2 (Cp is cyclopentadienyl, C5H5)", "note": "Its own record has doubts.", "ωB97M-V": 99.9, "PW6B95-D3(BJ)": 106.3, "PBE0-D3(BJ)": 109.7, "r²SCAN-D4": 105.5}, {"member": "Mo(CH2CHCH2)Cp(CO)2 + SiH2Cl2 → MoHCp(CO)2 + SiHCl2CH2CHCH2 (Cp is cyclopentadienyl, C5H5)", "note": "Its own record has doubts.", "ωB97M-V": 125.5, "PW6B95-D3(BJ)": 133.1, "PBE0-D3(BJ)": 133.6, "r²SCAN-D4": 135.2}, {"member": "Mo(CH2CHCH2)Cp(CO)2 + SiH2I2 → MoCpI(CO)2 + SiH2ICH2CHCH2 (Cp is cyclopentadienyl, C5H5)", "note": "Its own record has doubts.", "ωB97M-V": 60.6, "PW6B95-D3(BJ)": 66.8, "PBE0-D3(BJ)": 71.4, "r²SCAN-D4": 69.5}, {"member": "Mo(CH2CHCH2)Cp(CO)2 + SiH3N(CH3)2 → Mo(N(CH3)2)Cp(CO)2 + SiH3CH2CHCH2 (Cp is cyclopentadienyl, C5H5)", "note": "Its own record has doubts.", "ωB97M-V": 93.4, "PW6B95-D3(BJ)": 93.1, "PBE0-D3(BJ)": 94.4, "r²SCAN-D4": 81.4}, {"member": "Mo(CH2CHCH2)Cp(CO)2 + SiH4 → Mo(SiH3)Cp(CO)2 + CH3CHCH2 (Cp is cyclopentadienyl, C5H5)", "note": "Its own record has doubts.", "ωB97M-V": 39.2, "PW6B95-D3(BJ)": 38.3, "PBE0-D3(BJ)": 39.3, "r²SCAN-D4": 47.1}, {"member": "Mo(CH2CHCH2)Cp(CO)2 + SiHCl3 → Mo(SiCl3)Cp(CO)2 + CH3CHCH2 (Cp is cyclopentadienyl, C5H5)", "note": "Its own record has doubts.", "ωB97M-V": 24.6, "PW6B95-D3(BJ)": 21.9, "PBE0-D3(BJ)": 28.4, "r²SCAN-D4": 37.9}, {"member": "Mo(CH2CHCH2)Cp(CO)2 + TiCl4 → MoCpCl(CO)2 + Ti(CH2CHCH2)Cl3 (Cp is cyclopentadienyl, C5H5)", "ωB97M-V": 134.5, "PW6B95-D3(BJ)": 141.8, "PBE0-D3(BJ)": 149.1, "r²SCAN-D4": 149.6}, {"member": "Mo(CH2CHCH2)Cp(CO)2 + Zn(C2H5)2 → Mo(C2H5)Cp(CO)2 + Zn(CH2CHCH2)(C2H5) (Cp is cyclopentadienyl, C5H5)", "ωB97M-V": 97.1, "PW6B95-D3(BJ)": 96.8, "PBE0-D3(BJ)": 99.4, "r²SCAN-D4": 98.0}], "agreement": {"margin": 4.0, "all methods": {"on_each_member's_sign": {"agree": 29, "disagree": 2, "too_close_to_tell": 5}, "on_each_pair's_order": {"agree": 563, "disagree": 21, "too_close_to_tell": 46}}, "PW6B95-D3(BJ) against ωB97M-V": {"on_each_member's_sign": {"agree": 32, "disagree": 0, "too_close_to_tell": 4}, "on_each_pair's_order": {"agree": 593, "disagree": 1, "too_close_to_tell": 36}, "mean_difference": 2.57, "mean_absolute_difference_as_percent_of_the_mean_size": 4.7, "mean_absolute_difference_in_changes_between_members_as_percent_of_their_mean_size": 6.8}, "PBE0-D3(BJ) against ωB97M-V": {"on_each_member's_sign": {"agree": 30, "disagree": 1, "too_close_to_tell": 5}, "on_each_pair's_order": {"agree": 589, "disagree": 3, "too_close_to_tell": 38}, "mean_difference": 7.67, "mean_absolute_difference_as_percent_of_the_mean_size": 10.1, "mean_absolute_difference_in_changes_between_members_as_percent_of_their_mean_size": 9.0}, "r²SCAN-D4 against ωB97M-V": {"on_each_member's_sign": {"agree": 30, "disagree": 0, "too_close_to_tell": 6}, "on_each_pair's_order": {"agree": 570, "disagree": 17, "too_close_to_tell": 43}, "mean_difference": 2.26, "mean_absolute_difference_as_percent_of_the_mean_size": 10.6, "mean_absolute_difference_in_changes_between_members_as_percent_of_their_mean_size": 16.1}}}, {"quantity": "the enthalpy of the fastest path's highest saddle over the free reactants at 298 K, in kJ/mol", "methods_and_checks": ["Single points in def2-TZVPD in PySCF, on ωB97X-D3(BJ) structures (or in a few cases ωB97X-V's) that the learned potential OrbMol-v2 proposed, with harmonic thermal terms. Each is one reaction of free molecules in the gas, which was listed by rule, and the pair may react faster in another way. Against measurements on small molecules, ωB97M-V missed three of our five marks. Its reaction enthalpies are off by 7 kJ/mol on average (8%) in 27 cases with no transition metal, which passed, and by 20 (24%) in 14 with one, which missed. Its 16 rates of abstraction are off threefold on average, which passed. Its 12 other rates are off twentyfold, and their changes between like cases by 106%, which missed. The worst are its only two of transition metals: Ti(NMe2)4 with NH3 is ten million times too slow, for no known reason, and Fe(CO)4 with H2, which changes spin, 20,000 times too fast. Its 20 activation energies are off by 7 kJ/mol (42%), which missed. In that order CCSD(T), which lacks that Ti case, is off by 6%, 16%, elevenfold, eightfold and 21%. Four more cases have no calculated rate. Nearly all the rates are of silanes and germanes, and none is of Mo, W, Ru, Rh or Ir, nor of an exchange between centres, a silylation, an addition to an oxo or a transfer of O."], "members": [{"member": "Mo(CH2CHCH2)Cp(CO)2 + (CH3)2NNH2 → Mo(CH3N(CH3)NH)Cp(CO)2 + CH3CHCH2 (Cp is cyclopentadienyl, C5H5)", "ωB97M-V": 118.9, "PW6B95-D3(BJ)": 117.5, "PBE0-D3(BJ)": 106.8, "r²SCAN-D4": 90.1}, {"member": "Mo(CH2CHCH2)Cp(CO)2 + (CH3)3CNH2 → Mo((CH3)3CNH)Cp(CO)2 + CH3CHCH2 (Cp is cyclopentadienyl, C5H5)", "ωB97M-V": 131.1, "PW6B95-D3(BJ)": 126.4, "PBE0-D3(BJ)": 115.3, "r²SCAN-D4": 97.2}, {"member": "Mo(CH2CHCH2)Cp(CO)2 + Al(C2H5)3 → Mo(C2H5)Cp(CO)2 + Al(CH2CHCH2)(C2H5)2 (Cp is cyclopentadienyl, C5H5)", "ωB97M-V": 102.2, "PW6B95-D3(BJ)": 97.1, "PBE0-D3(BJ)": 104.7, "r²SCAN-D4": 97.6}, {"member": "Mo(CH2CHCH2)Cp(CO)2 + Al(CH3)2Cl → MoCpCl(CO)2 + Al(CH2CHCH2)(CH3)2 (Cp is cyclopentadienyl, C5H5)", "note": "Its own record has doubts.", "ωB97M-V": 93.3, "PW6B95-D3(BJ)": 90.3, "PBE0-D3(BJ)": 97.5, "r²SCAN-D4": 92.7}, {"member": "Mo(CH2CHCH2)Cp(CO)2 + AlCl3 → MoCpCl(CO)2 + Al(CH2CHCH2)Cl2 (Cp is cyclopentadienyl, C5H5)", "ωB97M-V": 22.5, "PW6B95-D3(BJ)": 25.3, "PBE0-D3(BJ)": 26.0, "r²SCAN-D4": 30.3}, {"member": "Mo(CH2CHCH2)Cp(CO)2 + AlH(CH3)2 → MoHCp(CO)2 + Al(CH2CHCH2)(CH3)2 (Cp is cyclopentadienyl, C5H5)", "ωB97M-V": 70.5, "PW6B95-D3(BJ)": 60.1, "PBE0-D3(BJ)": 64.7, "r²SCAN-D4": 61.1}, {"member": "Mo(CH2CHCH2)Cp(CO)2 + AlH3 → MoHCp(CO)2 + AlH2(CH2CHCH2) (Cp is cyclopentadienyl, C5H5)", "note": "Its own record has doubts.", "ωB97M-V": 60.9, "PW6B95-D3(BJ)": 46.9, "PBE0-D3(BJ)": 51.1, "r²SCAN-D4": 46.9}, {"member": "Mo(CH2CHCH2)Cp(CO)2 + AlI3 → MoCpI(CO)2 + Al(CH2CHCH2)I2 (Cp is cyclopentadienyl, C5H5)", "ωB97M-V": 29.6, "PW6B95-D3(BJ)": 32.3, "PBE0-D3(BJ)": 32.6, "r²SCAN-D4": 45.1}, {"member": "Mo(CH2CHCH2)Cp(CO)2 + BCl3 → MoCpCl(CO)2 + BCl2CH2CHCH2 (Cp is cyclopentadienyl, C5H5)", "ωB97M-V": 43.6, "PW6B95-D3(BJ)": 52.8, "PBE0-D3(BJ)": 51.1, "r²SCAN-D4": 58.2}, {"member": "Mo(CH2CHCH2)Cp(CO)2 + BH3 → MoHCp(CO)2 + BH2CH2CHCH2 (Cp is cyclopentadienyl, C5H5)", "ωB97M-V": 40.5, "PW6B95-D3(BJ)": 35.5, "PBE0-D3(BJ)": 32.6, "r²SCAN-D4": 34.7}, {"member": "Mo(CH2CHCH2)Cp(CO)2 + CH3CH(CH3)OH → Mo(CH3CH(CH3)O)Cp(CO)2 + CH3CHCH2 (Cp is cyclopentadienyl, C5H5)", "ωB97M-V": 91.2, "PW6B95-D3(BJ)": 92.5, "PBE0-D3(BJ)": 84.2, "r²SCAN-D4": 62.7}, {"member": "Mo(CH2CHCH2)Cp(CO)2 + CH3OH → Mo(CH3O)Cp(CO)2 + CH3CHCH2 (Cp is cyclopentadienyl, C5H5)", "note": "Its own record has doubts.", "ωB97M-V": 92.1, "PW6B95-D3(BJ)": 93.1, "PBE0-D3(BJ)": 84.9, "r²SCAN-D4": 62.4}, {"member": "Mo(CH2CHCH2)Cp(CO)2 + GeH4 → MoHCp(CO)2 + GeH3CH2CHCH2 (Cp is cyclopentadienyl, C5H5)", "ωB97M-V": 158.7, "PW6B95-D3(BJ)": 159.0, "PBE0-D3(BJ)": 159.9, "r²SCAN-D4": 165.7}, {"member": "Mo(CH2CHCH2)Cp(CO)2 + H2O2 → Mo(OOH)Cp(CO)2 + CH3CHCH2 (Cp is cyclopentadienyl, C5H5)", "note": "Its own record has doubts.", "ωB97M-V": 89.9, "PW6B95-D3(BJ)": 91.6, "PBE0-D3(BJ)": 84.9, "r²SCAN-D4": 59.2}, {"member": "Mo(CH2CHCH2)Cp(CO)2 + HBr → MoCpBr(CO)2 + CH3CHCH2 (Cp is cyclopentadienyl, C5H5)", "ωB97M-V": 57.7, "PW6B95-D3(BJ)": 55.9, "PBE0-D3(BJ)": 48.0, "r²SCAN-D4": 46.7}, {"member": "Mo(CH2CHCH2)Cp(CO)2 + HCOOH → Mo(HCOO)Cp(CO)2 + CH3CHCH2 (Cp is cyclopentadienyl, C5H5)", "note": "Its own record has doubts.", "ωB97M-V": 111.5, "PW6B95-D3(BJ)": 116.8, "PBE0-D3(BJ)": 113.8, "r²SCAN-D4": 109.1}, {"member": "Mo(CH2CHCH2)Cp(CO)2 + HCl → MoCpCl(CO)2 + CH3CHCH2 (Cp is cyclopentadienyl, C5H5)", "ωB97M-V": 81.3, "PW6B95-D3(BJ)": 86.7, "PBE0-D3(BJ)": 88.8, "r²SCAN-D4": 89.5}, {"member": "Mo(CH2CHCH2)Cp(CO)2 + HN(CH3)2 → Mo(N(CH3)2)Cp(CO)2 + CH3CHCH2 (Cp is cyclopentadienyl, C5H5)", "ωB97M-V": 109.1, "PW6B95-D3(BJ)": 105.9, "PBE0-D3(BJ)": 95.8, "r²SCAN-D4": 76.4}, {"member": "Mo(CH2CHCH2)Cp(CO)2 + N2H4 → Mo(NH2NH)Cp(CO)2 + CH3CHCH2 (Cp is cyclopentadienyl, C5H5)", "ωB97M-V": 113.8, "PW6B95-D3(BJ)": 109.8, "PBE0-D3(BJ)": 99.6, "r²SCAN-D4": 78.6}, {"member": "Mo(CH2CHCH2)Cp(CO)2 + Si2Cl6 → Mo(SiCl3)Cp(CO)2 + SiCl3CH2CHCH2 (Cp is cyclopentadienyl, C5H5)", "note": "Its own record has doubts.", "ωB97M-V": 158.3, "PW6B95-D3(BJ)": 165.5, "PBE0-D3(BJ)": 170.5, "r²SCAN-D4": 188.0}, {"member": "Mo(CH2CHCH2)Cp(CO)2 + Si2H6 → Mo(SiH3)Cp(CO)2 + SiH3CH2CHCH2 (Cp is cyclopentadienyl, C5H5)", "note": "Its own record has doubts.", "ωB97M-V": 184.7, "PW6B95-D3(BJ)": 174.6, "PBE0-D3(BJ)": 177.8, "r²SCAN-D4": 185.1}, {"member": "Mo(CH2CHCH2)Cp(CO)2 + Si2H6 → MoHCp(CO)2 + CH2CHCH2SiH2SiH3 (Cp is cyclopentadienyl, C5H5)", "ωB97M-V": 160.9, "PW6B95-D3(BJ)": 152.3, "PBE0-D3(BJ)": 151.0, "r²SCAN-D4": 156.3}, {"member": "Mo(CH2CHCH2)Cp(CO)2 + SiCl4 → MoCpCl(CO)2 + SiCl3CH2CHCH2 (Cp is cyclopentadienyl, C5H5)", "note": "Its own record has doubts.", "ωB97M-V": 159.9, "PW6B95-D3(BJ)": 162.1, "PBE0-D3(BJ)": 159.9, "r²SCAN-D4": 164.5}, {"member": "Mo(CH2CHCH2)Cp(CO)2 + SiH(CH3)3 → MoHCp(CO)2 + Si(CH2CHCH2)(CH3)3 (Cp is cyclopentadienyl, C5H5)", "ωB97M-V": 166.0, "PW6B95-D3(BJ)": 165.6, "PBE0-D3(BJ)": 168.8, "r²SCAN-D4": 174.7}, {"member": "Mo(CH2CHCH2)Cp(CO)2 + SiH2Cl2 → Mo(SiHCl2)Cp(CO)2 + CH3CHCH2 (Cp is cyclopentadienyl, C5H5)", "note": "Its own record has doubts.", "ωB97M-V": 92.3, "PW6B95-D3(BJ)": 88.3, "PBE0-D3(BJ)": 79.6, "r²SCAN-D4": 86.2}, {"member": "Mo(CH2CHCH2)Cp(CO)2 + SiH2Cl2 → MoCpCl(CO)2 + SiH2ClCH2CHCH2 (Cp is cyclopentadienyl, C5H5)", "note": "Its own record has doubts.", "ωB97M-V": 143.3, "PW6B95-D3(BJ)": 143.7, "PBE0-D3(BJ)": 141.5, "r²SCAN-D4": 143.0}, {"member": "Mo(CH2CHCH2)Cp(CO)2 + SiH2Cl2 → MoHCp(CO)2 + SiHCl2CH2CHCH2 (Cp is cyclopentadienyl, C5H5)", "note": "Its own record has doubts.", "ωB97M-V": 135.0, "PW6B95-D3(BJ)": 129.5, "PBE0-D3(BJ)": 133.0, "r²SCAN-D4": 141.1}, {"member": "Mo(CH2CHCH2)Cp(CO)2 + SiH3N(CH3)2 → Mo(N(CH3)2)Cp(CO)2 + SiH3CH2CHCH2 (Cp is cyclopentadienyl, C5H5)", "note": "Its own record has doubts.", "ωB97M-V": 183.8, "PW6B95-D3(BJ)": 180.8, "PBE0-D3(BJ)": 188.0, "r²SCAN-D4": 185.6}, {"member": "Mo(CH2CHCH2)Cp(CO)2 + SiH4 → Mo(SiH3)Cp(CO)2 + CH3CHCH2 (Cp is cyclopentadienyl, C5H5)", "note": "Its own record has doubts.", "ωB97M-V": 117.1, "PW6B95-D3(BJ)": 115.2, "PBE0-D3(BJ)": 102.6, "r²SCAN-D4": 106.7}, {"member": "Mo(CH2CHCH2)Cp(CO)2 + TiCl4 → MoCpCl(CO)2 + Ti(CH2CHCH2)Cl3 (Cp is cyclopentadienyl, C5H5)", "ωB97M-V": 130.8, "PW6B95-D3(BJ)": 136.4, "PBE0-D3(BJ)": 150.9, "r²SCAN-D4": 159.3}, {"member": "Mo(CH2CHCH2)Cp(CO)2 + Zn(C2H5)2 → Mo(C2H5)Cp(CO)2 + Zn(CH2CHCH2)(C2H5) (Cp is cyclopentadienyl, C5H5)", "ωB97M-V": 116.0, "PW6B95-D3(BJ)": 110.7, "PBE0-D3(BJ)": 119.2, "r²SCAN-D4": 108.6}], "agreement": {"margin": 4.0, "all methods": {"on_each_member's_sign": {"agree": 31, "disagree": 0}, "on_each_pair's_order": {"agree": 392, "disagree": 31, "too_close_to_tell": 42}}, "PW6B95-D3(BJ) against ωB97M-V": {"on_each_member's_sign": {"agree": 31, "disagree": 0}, "on_each_pair's_order": {"agree": 424, "disagree": 3, "too_close_to_tell": 38}, "mean_difference": -1.49, "mean_absolute_difference_as_percent_of_the_mean_size": 4.1, "mean_absolute_difference_in_changes_between_members_as_percent_of_their_mean_size": 11.9}, "PBE0-D3(BJ) against ωB97M-V": {"on_each_member's_sign": {"agree": 31, "disagree": 0}, "on_each_pair's_order": {"agree": 415, "disagree": 8, "too_close_to_tell": 42}, "mean_difference": -2.63, "mean_absolute_difference_as_percent_of_the_mean_size": 6.8, "mean_absolute_difference_in_changes_between_members_as_percent_of_their_mean_size": 19.2}, "r²SCAN-D4 against ωB97M-V": {"on_each_member's_sign": {"agree": 31, "disagree": 0}, "on_each_pair's_order": {"agree": 395, "disagree": 22, "too_close_to_tell": 48}, "mean_difference": -5.26, "mean_absolute_difference_as_percent_of_the_mean_size": 12.7, "mean_absolute_difference_in_changes_between_members_as_percent_of_their_mean_size": 38.7}}}]}